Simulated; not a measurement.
{"material": "P4/nmm LaCuOS(001) on Cmc2₁ SrBi₂Ta₂O₉(100)", "family": "junctions of semiconductors and insulators", "design": {"substrate": "SrBi2Ta2O9", "film": "LaCuOS", "fit": 1}, "method": "One abrupt interface between two stoichiometric slabs in vacuum, at 0 K, with the film strained to the substrate. Indices are on the axes of each space group's standard setting. Each crystal was relaxed beforehand in r²SCAN+rVV10 in VASP. The learned potential PET-MAD ranked its faces and endings, and with D3 chose the arrangement, and but for magnetic metals and some other magnets set the film's thinning and inner displacements and each slab's far face, which DFT holds as they are. r²SCAN+rVV10 in our DFT code (PAW, 480 eV, dipole correction) relaxed up to 6 Å on each side of the interface, and the same atoms of each slab alone, for up to three pairs of endings. The values are those of the pair with the highest work of separation less the cost of its two cuts, which is the potential's less what the bare slabs gain in DFT. That pair's bare film is then compared, by its shape, with a table, made once beforehand, of the substrates that this library's calculations relaxed for the same cut of its face. Here the most like of them lies clearly above the lowest in a cell that tiles this one, of those with no more paired anions. So the film is also started from that lowest slab, strained to fit, and relaxed and run in the same way as the search's. It ends 0.14 J/m² lower, so the work of separation, the film's bare levels and the dipole are that film's. The field that carries the film's band edges to the interface in the joined cell is still fitted with the search's own film. Band edges are those of the unstrained bulk crystals in HSE06, plus any spin–orbit shift, lined up by the atoms' potentials in each slab's middle, and followed to the interface along any field there. The spin–orbit shifts of SrBi₂Ta₂O₉ are HSE06's own, on that build. They're how far the whole zone's edges move, against the mean potential, when the coupling is turned on. The spin–orbit shifts of LaCuOS are from r²SCAN in VASP.", "check_against_measurements": {"summary": "The valence offsets were compared with published measurements on 103 pairs, whatever face was measured, and the conduction offsets on 40, many of them derived from measured gaps. They were 0.91 and 0.93 eV off (root mean square). Half of the valence offsets were within 0.38 eV, but 19 missed by over 1 eV, and the worst by 3.9 eV. Sorted afterwards, those with a face that is said to be made neutral by a partly filled plane, or with a warning of a field, did no better than predicting no change, and those with a gap of over 6 eV were about 1.2 eV off. The work and the dipole are unchecked. About a fifth of the library was added after this comparison: most of its magnets, ordered alloys and semimetals, every crystal of over 24 atoms, and those with Pr, Nd or a noble gas.", "properties": {"valence offset": {"bar": "missed, with a mean error in a change of 0.92 eV, against a bar of 0.35 and 1.76 for predicting no change", "least_change_taken_as_resolved": "0.95 eV"}, "conduction offset": {"bar": "missed, with a mean error in a change of 0.70 eV, against a bar of 0.35 and 1.42 for predicting no change", "least_change_taken_as_resolved": "0.95 eV"}}}, "known_limit": "Our DFT code often warns that a k-mesh, which is shifted off Γ, lacks the crystal's symmetry. For 107 bulk crystals with that warning, the HSE06 gaps were within 0.1 eV of VASP's. Its effect on the slabs is untested.", "warnings": ["Only those faces of SrBi₂Ta₂O₉ that have small cells were tried, so it may have one of lower energy.", "Nothing tests how far the two crystals would react in time, or whether this interface could be grown. Other faces, endings or oxygen contents can give very different values."], "caution": "Some of these results are doubtful; see the notes after them.", "substrate": {"formula": "SrBi2Ta2O9", "space_group": "Cmc2_1", "lattice_lengths_A": [24.755, 5.533, 5.518], "face": "(100)", "cells_in_the_ending": 1, "outer_planes_before_relaxing": "O₂, Bi₂ at 1.3 Å, O₂ at 2.3 Å (the cut goes through a plane of O₄, and leaves it partly filled, with O₂)", "on_the_relaxed_bare_face": "each element's outermost atom lies at a depth of 0.0 Å for O, 1.1 Å for Bi, 4.2 Å for Ta and 6.3 Å for Sr", "hse06_gap_eV": 3.74, "r2scan_rvv10_gap_without_spin_orbit_coupling_eV": 2.9, "spin_orbit_coupling_included": true, "bare_ionisation_energy_eV": null, "bare_electron_affinity_eV": null}, "film": {"formula": "LaCuOS", "space_group": "P4/nmm", "lattice_lengths_A": [3.965, 3.965, 8.464], "face": "(001)", "cells_in_the_ending": 1, "outer_planes_before_relaxing": "Cu, S at 1.3 Å, La at 3.0 Å (the cut goes through a plane of Cu₂, and leaves it partly filled, with Cu)", "on_the_relaxed_bare_face": "each element's outermost atom lies at a depth of 0.0 Å for Cu, 0.5 Å for S, 2.4 Å for La and 3.7 Å for O", "note": "The lattice lengths are the unstrained crystal's, and the bare levels the strained film's.", "hse06_gap_eV": 2.86, "r2scan_rvv10_gap_without_spin_orbit_coupling_eV": 1.91, "spin_orbit_coupling_included": true, "bare_ionisation_energy_eV": 5.77, "bare_electron_affinity_eV": 2.91}, "fit": "2 cells of LaCuOS(001) on 1 of SrBi₂Ta₂O₉(100), with [1-10] along [001], in 30.5 Å² and 104 atoms; the film is strained by −1.3% and −1.6% in the plane and +1.6% along its normal", "values": {"valence_offset_eV": 2.54, "conduction_offset_eV": 1.65, "work_of_separation_J_per_m2": null, "shortest_distance_across_A": 1.95, "interface_dipole_eV": null, "alignment": "staggered (type II), with the lower conduction edge in SrBi₂Ta₂O₉ and the higher valence edge in LaCuOS"}, "standard_errors": {}, "definitions": {"valence_offset_eV": "The film's valence edge less the substrate's.", "conduction_offset_eV": "The film's conduction edge less the substrate's.", "work_of_separation_J_per_m2": "The energy to part the interface into two relaxed slabs, with the film still strained.", "shortest_distance_across_A": "The shortest distance between an atom of the substrate and one of the film.", "interface_dipole_eV": "How far joining raises the film's levels against the substrate's, from where a common vacuum level puts them."}, "search": ["SrBi₂Ta₂O₉ ends, before relaxing and in one cell of its face, in O₂, Bi₂ at 1.3 Å, O₂ at 2.3 Å (the cut goes through a plane of O₄, and leaves it partly filled, with O₂)", "LaCuOS ends, before relaxing and in one cell of its face, in Cu, S at 1.3 Å, La at 3.0 Å (the cut goes through a plane of Cu₂, and leaves it partly filled, with Cu)"], "other_endings": [], "bonding": "shortest distance across 1.95 Å (Cu–O, the film's atom first); contacts within 1.17 times their covalent radii and 0.7 Å of both atoms' shortest: Cu–O 6.6 per nm² at 1.95–2.06 Å, S–Bi 3.3 per nm² at 2.78 Å", "structure": {"cell_A": [[5.518, 0.0, 0.0], [0.0, 5.533, 0.0], [0.0, 0.0, 64.8]], "symbols": "O O Bi Bi O O Ta Ta O O O O Sr Sr O O O O O O Ta Ta O O Bi Bi O O O O Bi Bi O O Ta Ta O O O O Sr Sr O O O O Ta Ta O O O O Bi Bi O O Cu S La O O La S Cu Cu S La O O La S Cu Cu S La O O La S Cu Cu S La O O La S Cu Cu S La O O La S Cu Cu S La O O La S Cu", "substrate_atoms": 56, "positions_from_the_learned_potential_A": [[1.39, 0.34, 6.8], [4.15, 5.21, 6.8], [5.3, 0.95, 7.91], [2.54, 4.6, 7.89], [2.87, 0.78, 9.21], [0.11, 4.76, 9.21], [2.83, 1.35, 11.01], [0.07, 4.18, 11.01], [4.29, 2.71, 10.95], [1.53, 2.82, 10.95], [1.44, 0.04, 11.47], [4.2, 5.49, 11.47], [2.79, 4.14, 13.08], [0.03, 1.39, 13.08], [0.13, 3.92, 13.08], [2.89, 1.61, 13.08], [4.17, 5.45, 14.8], [1.41, 0.08, 14.8], [1.6, 2.88, 15.18], [4.36, 2.65, 15.18], [0.07, 4.16, 15.19], [2.83, 1.37, 15.19], [0.15, 4.5, 17.03], [2.91, 1.03, 17.03], [2.55, 4.32, 18.03], [5.3, 1.22, 18.03], [1.3, 2.82, 19.24], [4.06, 2.71, 19.24], [4.06, 5.48, 19.31], [1.3, 0.05, 19.31], [5.3, 3.98, 20.52], [2.55, 1.55, 20.52], [2.91, 3.8, 21.51], [0.15, 1.73, 21.51], [2.83, 4.14, 23.36], [0.07, 1.39, 23.36], [4.36, 5.42, 23.36], [1.6, 0.12, 23.36], [1.41, 2.85, 23.75], [4.17, 2.68, 23.75], [2.79, 1.37, 25.46], [0.03, 4.16, 25.46], [0.13, 1.16, 25.46], [2.89, 4.38, 25.46], [4.21, 2.73, 27.1], [1.45, 2.8, 27.07], [0.07, 1.4, 27.5], [2.81, 4.11, 27.53], [1.52, 0.05, 27.61], [4.3, 5.47, 27.62], [0.17, 2.02, 29.33], [2.9, 3.57, 29.34], [2.22, 1.8, 31.1], [5.02, 3.82, 30.26], [4.16, 2.43, 31.57], [1.25, 3.57, 31.68], [2.58, 2.65, 58.0], [3.96, 1.27, 57.18], [1.2, 1.28, 55.43], [2.58, 2.66, 54.16], [2.57, 5.43, 54.15], [3.95, 1.28, 52.86], [1.2, 1.28, 51.25], [2.57, 2.67, 49.87], [2.57, 5.43, 49.87], [3.95, 1.28, 48.5], [1.19, 1.28, 46.86], [2.57, 2.67, 45.57], [2.57, 5.43, 45.57], [3.95, 1.28, 44.28], [1.2, 1.28, 42.65], [2.57, 2.67, 41.27], [2.57, 5.43, 41.27], [3.95, 1.28, 39.9], [1.19, 1.29, 38.27], [2.57, 2.66, 36.99], [2.57, 5.44, 36.99], [3.94, 1.28, 35.67], [1.41, 1.18, 33.75], [2.24, 4.77, 32.89], [5.34, 5.42, 58.0], [1.2, 4.04, 57.18], [3.95, 4.05, 55.43], [5.33, 5.43, 54.16], [5.33, 2.67, 54.15], [1.19, 4.05, 52.86], [3.95, 4.05, 51.25], [5.33, 5.43, 49.87], [5.33, 2.67, 49.87], [1.2, 4.05, 48.5], [3.95, 4.05, 46.86], [5.33, 5.43, 45.57], [5.33, 2.67, 45.57], [1.19, 4.05, 44.28], [3.95, 4.05, 42.65], [5.33, 5.43, 41.27], [5.33, 2.67, 41.27], [1.2, 4.05, 39.9], [3.95, 4.05, 38.24], [5.34, 5.44, 37.0], [5.34, 2.66, 36.97], [1.19, 4.05, 35.71], [3.99, 4.15, 34.15], [5.33, 2.64, 33.25]], "relaxed_positions_A": [[1.39, 0.34, 6.8], [4.15, 5.21, 6.8], [5.3, 0.95, 7.91], [2.54, 4.6, 7.89], [2.87, 0.78, 9.21], [0.11, 4.76, 9.21], [2.83, 1.35, 11.01], [0.07, 4.18, 11.01], [4.29, 2.71, 10.95], [1.53, 2.82, 10.95], [1.44, 0.04, 11.47], [4.2, 5.49, 11.47], [2.79, 4.14, 13.08], [0.03, 1.39, 13.08], [0.13, 3.92, 13.08], [2.89, 1.61, 13.08], [4.17, 5.45, 14.8], [1.41, 0.08, 14.8], [1.6, 2.88, 15.18], [4.36, 2.65, 15.18], [0.07, 4.16, 15.19], [2.83, 1.37, 15.19], [0.15, 4.5, 17.03], [2.91, 1.03, 17.03], [2.55, 4.32, 18.03], [5.3, 1.22, 18.03], [1.3, 2.82, 19.24], [4.06, 2.71, 19.24], [4.06, 5.48, 19.31], [1.3, 0.05, 19.31], [5.3, 3.98, 20.52], [2.55, 1.55, 20.52], [2.91, 3.8, 21.51], [0.15, 1.73, 21.51], [2.83, 4.14, 23.36], [0.07, 1.39, 23.36], [4.36, 5.42, 23.36], [1.6, 0.12, 23.36], [1.41, 2.85, 23.75], [4.17, 2.68, 23.75], [2.79, 1.37, 25.46], [0.03, 4.16, 25.46], [0.13, 1.16, 25.46], [2.89, 4.38, 25.46], [4.21, 2.72, 27.09], [1.44, 2.81, 27.07], [0.07, 1.4, 27.53], [2.81, 4.11, 27.55], [1.52, 0.05, 27.6], [4.3, 5.47, 27.61], [0.16, 2.03, 29.33], [2.92, 3.59, 29.34], [2.22, 1.71, 31.16], [5.01, 3.79, 30.34], [4.16, 2.36, 31.61], [1.27, 3.52, 31.69], [2.57, 2.64, 58.1], [3.95, 1.25, 57.28], [1.19, 1.27, 55.53], [2.57, 2.65, 54.26], [2.57, 5.41, 54.25], [3.95, 1.26, 52.96], [1.19, 1.26, 51.35], [2.57, 2.65, 49.97], [2.57, 5.42, 49.98], [3.95, 1.26, 48.6], [1.19, 1.27, 46.97], [2.57, 2.65, 45.68], [2.57, 5.41, 45.68], [3.95, 1.26, 44.39], [1.19, 1.26, 42.75], [2.57, 2.65, 41.37], [2.57, 5.42, 41.38], [3.95, 1.26, 40.0], [1.19, 1.26, 38.38], [2.56, 2.63, 37.08], [2.56, 5.42, 37.08], [3.94, 1.25, 35.77], [1.44, 1.13, 33.76], [2.28, 4.67, 32.9], [5.33, 5.4, 58.1], [1.19, 4.02, 57.28], [3.95, 4.03, 55.53], [5.33, 5.41, 54.26], [5.33, 2.65, 54.25], [1.19, 4.03, 52.96], [3.95, 4.03, 51.35], [5.33, 5.42, 49.97], [5.33, 2.65, 49.98], [1.19, 4.03, 48.6], [3.95, 4.03, 46.97], [5.33, 5.41, 45.68], [5.33, 2.65, 45.68], [1.19, 4.03, 44.39], [3.95, 4.03, 42.75], [5.33, 5.42, 41.37], [5.33, 2.65, 41.38], [1.19, 4.03, 40.0], [3.95, 4.03, 38.35], [5.34, 5.42, 37.08], [5.33, 2.63, 37.06], [1.19, 4.03, 35.8], [4.0, 4.11, 34.2], [5.33, 2.57, 33.3]], "largest_force_eV_per_A": 0.047}, "notes_on_the_results": {"warnings": ["SrBi₂Ta₂O₉'s bare levels, and so the dipole, are those of its partly filled plane, and may be far from a real surface's. So may the line-up, where the crystals hardly bond.", "LaCuOS's bare levels, and so the dipole, are those of its partly filled plane, and may be far from a real surface's. So may the line-up, where the crystals hardly bond.", "Alone, the slab of LaCuOS has rearranged, moving an atom of Cu by 2.8 Å. Its bare levels are that slab's, and the work is measured against it.", "The joined cell is the search's own, and wasn't started again from the lower bare film, so it may not be the lowest. A lower one would have a higher work, and could have another line-up and dipole.", "The comparison with measurements had each search's own bare slabs and joined cell, so it doesn't test a work that is found this way.", "The comparison with measurements had no search of the whole zone, and took every spin–orbit shift from r²SCAN, so it doesn't test how the edges of SrBi₂Ta₂O₉ are found here."], "why_null": "Values of bare_ionisation_energy_eV, bare_electron_affinity_eV, work_of_separation_J_per_m2 and interface_dipole_eV that aren't known to be sound are left out."}, "run_times": ["structure search with the learned potential PET-MAD and D3 (104 atoms): 194 s on 16 vCPUs (Intel Xeon).", "r²SCAN+rVV10 potentials and edges of a bulk crystal in our DFT code, 2 runs (8 to 28 atoms): 4 to 16 s each on 16 vCPUs (AMD EPYC).", "HSE06 band edges of a bulk crystal in our DFT code (28 atoms): 33 s on 60 vCPUs (AMD EPYC).", "HSE06 band edges of a bulk crystal in our DFT code (8 atoms): 9 s on 16 vCPUs (AMD EPYC).", "r²SCAN+rVV10 relaxation of a slab in our DFT code, 3 runs (48 to 104 atoms): 63 to 603 s each on 16 vCPUs (AMD EPYC).", "r²SCAN+rVV10 single point of a slab in our DFT code, 3 runs (48 to 104 atoms): 26 to 184 s each on 16 vCPUs (AMD EPYC).", "r²SCAN+rVV10 relaxation of the film that starts from the table's slab in our DFT code (48 atoms): 121 s on 16 vCPUs (Intel Xeon).", "r²SCAN+rVV10 single point of the film that starts from the table's slab in our DFT code (48 atoms): 46 s on 16 vCPUs (Intel Xeon).", "HSE06 band edges of SrBi₂Ta₂O₉, at listed points and over the zone, in our DFT code (28 atoms): 77 s on 16 vCPUs (AMD EPYC).", "HSE06 band edges of SrBi₂Ta₂O₉ over the zone, without and with spin–orbit coupling, each started from r²SCAN, in our DFT code (28 atoms): 733 s on 16 vCPUs (Intel Xeon).", "HSE06 band edges of LaCuOS, at listed points and over the zone, in our DFT code (8 atoms): 12 s on 16 vCPUs (Intel Xeon)."]}